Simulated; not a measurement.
{"series": "Thermal ALD on η₂-CuAl(001) from Cu(hfac)(cod)", "what_changes": "the co-reactant", "about": "These values are gathered from the members' own records, and the series may have further members that aren't given here. A pair of members is compared in the methods that have both. The methods disagree on it if two put it in opposite orders, each by more than any stated margin, and it's otherwise too close to tell if one is within that margin. Signs are counted likewise. A percentage is null where the mean size is within the margin. Agreement between methods doesn't show that they're right.", "quantities": [{"quantity": "the width of the film's window of self-limited growth up to 400 °C, in K (25 for each temperature in it)", "methods_and_checks": ["Our own mean-field simulations of thermal ALD on one face of the film, every 25 °C from 50 to 650 °C, with rate constants from plane-wave DFT: rev-vdW-DF2's structures and vibrations, and each functional's single points. Doses are 10 Pa of the precursor for 2 s and 100 Pa of each co-reactant for 10 s. optB88-vdW is close kin to rev-vdW-DF2, and RPBE has no dispersion, which can give a molecule a false barrier to landing. The model has only the film's own surface and buries free carbon only where a quantity says so, so it can miss the decomposition that ends a real window. It assumes that by-products never return, so that an uphill cycle can run, that a dose of Si or B limits itself, and that just one layer of a compound film can react in a cycle, and mixes freely. It also assumes that H and a co-reactant's own species don't crowd the precursor's, though in DFT's layers they do. Many windows rest on that, so a note gives rev-vdW-DF2's value with shared crowding where it differs. Each cycle has its own list of steps, whose choice can change a carbon-bearing precursor's growth hundreds of times, and decide whether there is any. A full layer can jam, since a step's products need their whole size in it, which can give a false lack of growth. Growth can be very sensitive to those sizes: making one residue 7% smaller cut one cycle's a hundredfold, and giving fragments that differ only in H their own sizes, in place of one, moved some onsets by over 200 K, in several functionals alike. Growth counts as the film's where it's near its composition, the precursor doesn't go on depositing with its residues, and no one foreign solid stays favoured, with over one atom a nm² of its foreign elements on the face, through all the doses (in unlimited growth, the precursor's) of the last cycle, or of most of the last ones where they swing. One usually is after some dose, so a real film may be impure. Growth doesn't count as self-limited where a longer dose of the precursor, or of a co-reactant with Al or Zn, was found to raise the deposit steeply, to several layers. All four functionals put every checked deposition from a halide, a carbonyl or RuO4 too far uphill, by about half of its enthalpy's mean size, so a lack of growth, or etching, may be false even where they agree. This model missed our pass mark against published processes (70% of each outcome right, and temperatures within 50 K, better than guessing their median and 75% in order). So did an earlier version, whose cases guided its changes. It ran at its own doses, on flat faces, and is fitted to no case, but wasn't built blind to any. Growth counted, self-limited or not, at any temperature that the paper tried, unless one foreign solid stayed favoured. The figures are rev-vdW-DF2's. Its new cases are too few for a pass. Of 6 processes that grew the metal, it grew it in 3, but all of those are just old cases with one more dose. In 6 that grew an oxide or a nitride, it grew no metal, but nothing else either. For 7 precursors, its temperatures of decomposition were a mean 219 K from the published ones (42% of the absolute temperature; +162 K with its sign), or 120 K (23%; +40 K) if their carbon can become graphite, against 85 K for guessing their median. Many of the published ones are only upper bounds, and one is disputed. On the old cases, which are no test of the changes, it grew the metal in 19 of the 24 that did (RPBE in 4, and rev-vdW-DF2 in 2 if every adsorbate crowds every other), and wrongly in 3 of the 11 that didn't. It was off by 78 K (16%; +58 K) in 18 lowest reported temperatures of growth, against 47 K for guessing, and by 267 K (50%; +255 K) in 8 of decomposition, or 126 K (24%; +37 K) with graphite, against 86 K. Temperatures outside 50 to 650 °C count as those ends, and without graphite 9 of the 15 precursors didn't decompose below 650 °C. Most of the processes that grew the metal burn the ligands of Ru, Rh or Ir, and none confirms the model's growth from a chloride, or of a silicide or an aluminide. The model also missed our pass mark on published processes for Co, Cu, Ni, Pt, W and four nitrides, with no silicide or aluminide among them. They were listed beforehand, but the model was then changed after runs on closely related cycles, and a few weren't calculated. In rev-vdW-DF2 it grew the metal in 13 of 15 that did (7 if every adsorbate crowds every other, and 4 in RPBE), though two of those were only a Cu precursor's own decomposition. The count stayed at 13 until more of nitrogen's steps were added, which made it 14, but that came after these results had been seen, so the gain is no test. It grew the metal in just 2 of 12 more that had been set aside as poorer tests. It grew a conducting nitride in 2 of 10 that did, and only from 450 °C. Of 28 that gave an oxide, another nitride or nothing, it wrongly grew the conductor in 11 (4 with that crowding), and nothing in 14. With O₂ or O₃ as the only co-reactant, all 12 processes of Co, Cu, Ni and W really gave oxides, but it gave the metal in 7. It was off by a mean 122 K (23% of the absolute temperature; +89 K with its sign) in 11 lowest reported temperatures of growth, most of all on the nitrides, against 79 K for guessing their median. In 11 temperatures of decomposition, many only bounds and none on Cu or Ni, it was off by 264 K (51%; +264 K), or 135 K (26%; +84 K) with graphite, against 66 K. Those figures count as 650 °C the 2 that didn't grow below that, and the 7 that didn't decompose (1 with graphite)."], "members": [{"member": "Al(C2H5)3", "note": "As the precursor lands, a ligand already lets go of much of its hold on the metal, so its binding includes that, and its first barriers aren't those of the whole molecule. Whether a search finds such a form is partly chance, and can make similar precursors' binding differ by over 2 eV. The precursor's carbon has no sink in the model's main runs, so any that stays shuts the face, and limits the growth by assumption. A lack of deposition by the precursor alone, or a window's upper end, is therefore no sign that it's stable. In the other limit, if its carbon can also become graphite with no barrier, which may be too easy, the precursor alone still stops up to 650 °C in rev-vdW-DF2. Other residues, or fragments that don't reach bare C, can still shut the face, so that is no sign of stability either. Near or below the simulated amounts of F*, DFT's layers rebuild the face or react, so their saturation is unsure, and a real face may go on reacting.", "rev-vdW-DF2": 0.0, "r²SCAN+rVV10": 0.0, "optB88-vdW": 0.0, "RPBE": 0.0}, {"member": "Al(CH3)2Cl and then H2", "note": "As the precursor lands, a ligand already lets go of much of its hold on the metal, so its binding includes that, and its first barriers aren't those of the whole molecule. Whether a search finds such a form is partly chance, and can make similar precursors' binding differ by over 2 eV. The precursor's carbon has no sink in the model's main runs, so any that stays shuts the face, and limits the growth by assumption. A lack of deposition by the precursor alone, or a window's upper end, is therefore no sign that it's stable. In the other limit, if its carbon can also become graphite with no barrier, which may be too easy, the precursor alone still stops up to 650 °C in rev-vdW-DF2. Other residues, or fragments that don't reach bare C, can still shut the face, so that is no sign of stability either. Near or below the simulated amounts of F* and O*, DFT's layers rebuild the face or react, so their saturation is unsure, and a real face may go on reacting.", "rev-vdW-DF2": 0.0, "r²SCAN+rVV10": 0.0, "optB88-vdW": 0.0, "RPBE": 0.0}, {"member": "Al(CH3)3", "note": "As the precursor lands, a ligand already lets go of much of its hold on the metal, so its binding includes that, and its first barriers aren't those of the whole molecule. Whether a search finds such a form is partly chance, and can make similar precursors' binding differ by over 2 eV. The precursor's carbon has no sink in the model's main runs, so any that stays shuts the face, and limits the growth by assumption. A lack of deposition by the precursor alone, or a window's upper end, is therefore no sign that it's stable. In the other limit, if its carbon can also become graphite with no barrier, which may be too easy, the precursor alone still stops up to 650 °C in rev-vdW-DF2. Other residues, or fragments that don't reach bare C, can still shut the face, so that is no sign of stability either. Near or below the simulated amounts of F*, DFT's layers rebuild the face or react, so their saturation is unsure, and a real face may go on reacting.", "rev-vdW-DF2": 0.0, "r²SCAN+rVV10": 0.0, "optB88-vdW": 0.0, "RPBE": 0.0}, {"member": "Al(CH3)3 and then H2", "note": "As the precursor lands, a ligand already lets go of much of its hold on the metal, so its binding includes that, and its first barriers aren't those of the whole molecule. Whether a search finds such a form is partly chance, and can make similar precursors' binding differ by over 2 eV. The precursor's carbon has no sink in the model's main runs, so any that stays shuts the face, and limits the growth by assumption. A lack of deposition by the precursor alone, or a window's upper end, is therefore no sign that it's stable. In the other limit, if its carbon can also become graphite with no barrier, which may be too easy, the precursor alone still stops up to 650 °C in rev-vdW-DF2. Other residues, or fragments that don't reach bare C, can still shut the face, so that is no sign of stability either. Near or below the simulated amounts of F* and O*, DFT's layers rebuild the face or react, so their saturation is unsure, and a real face may go on reacting.", "rev-vdW-DF2": 0.0, "r²SCAN+rVV10": 0.0, "optB88-vdW": 0.0, "RPBE": 0.0}, {"member": "Al(CH3CH(CH2)CH3)3", "note": "As the precursor lands, a ligand already lets go of much of its hold on the metal, so its binding includes that, and its first barriers aren't those of the whole molecule. Whether a search finds such a form is partly chance, and can make similar precursors' binding differ by over 2 eV. The precursor's carbon has no sink in the model's main runs, so any that stays shuts the face, and limits the growth by assumption. A lack of deposition by the precursor alone, or a window's upper end, is therefore no sign that it's stable. In the other limit, if its carbon can also become graphite with no barrier, which may be too easy, the precursor alone still stops up to 650 °C in rev-vdW-DF2. Other residues, or fragments that don't reach bare C, can still shut the face, so that is no sign of stability either. Near or below the simulated amounts of F* and O*, DFT's layers rebuild the face or react, so their saturation is unsure, and a real face may go on reacting.", "rev-vdW-DF2": 0.0, "r²SCAN+rVV10": 0.0, "optB88-vdW": 0.0, "RPBE": 0.0}, {"member": "Al(N(CH3)2)3 and then H2", "note": "As the precursor lands, a ligand already lets go of much of its hold on the metal, so its binding includes that, and its first barriers aren't those of the whole molecule. Whether a search finds such a form is partly chance, and can make similar precursors' binding differ by over 2 eV. The precursor's carbon has no sink in the model's main runs, so any that stays shuts the face, and limits the growth by assumption. A lack of deposition by the precursor alone, or a window's upper end, is therefore no sign that it's stable. In the other limit, if its carbon can also become graphite with no barrier, which may be too easy, the precursor alone still stops up to 650 °C in rev-vdW-DF2. Other residues, or fragments that don't reach bare C, can still shut the face, so that is no sign of stability either. Near or below the simulated amounts of F* and O*, DFT's layers rebuild the face or react, so their saturation is unsure, and a real face may go on reacting.", "rev-vdW-DF2": 0.0, "r²SCAN+rVV10": 0.0, "optB88-vdW": 0.0, "RPBE": 0.0}, {"member": "AlCl3 and then H2", "note": "As the precursor lands, a ligand already lets go of much of its hold on the metal, so its binding includes that, and its first barriers aren't those of the whole molecule. Whether a search finds such a form is partly chance, and can make similar precursors' binding differ by over 2 eV. The precursor's carbon has no sink in the model's main runs, so any that stays shuts the face, and limits the growth by assumption. A lack of deposition by the precursor alone, or a window's upper end, is therefore no sign that it's stable. In the other limit, if its carbon can also become graphite with no barrier, which may be too easy, the precursor alone still stops up to 650 °C in rev-vdW-DF2. Other residues, or fragments that don't reach bare C, can still shut the face, so that is no sign of stability either. Near or below the simulated amounts of F* and O*, DFT's layers rebuild the face or react, so their saturation is unsure, and a real face may go on reacting.", "rev-vdW-DF2": 0.0, "r²SCAN+rVV10": 0.0, "optB88-vdW": 0.0, "RPBE": 0.0}, {"member": "AlH(CH3)2", "note": "As the precursor lands, a ligand already lets go of much of its hold on the metal, so its binding includes that, and its first barriers aren't those of the whole molecule. Whether a search finds such a form is partly chance, and can make similar precursors' binding differ by over 2 eV. The precursor's carbon has no sink in the model's main runs, so any that stays shuts the face, and limits the growth by assumption. A lack of deposition by the precursor alone, or a window's upper end, is therefore no sign that it's stable. In the other limit, if its carbon can also become graphite with no barrier, which may be too easy, the precursor alone still stops up to 650 °C in rev-vdW-DF2. Other residues, or fragments that don't reach bare C, can still shut the face, so that is no sign of stability either. No calculated solid limits how fast AlH3 can leave, so that volatility is assumed. Near or below the simulated amounts of F* and O*, DFT's layers rebuild the face or react, so their saturation is unsure, and a real face may go on reacting.", "rev-vdW-DF2": 0.0, "r²SCAN+rVV10": 0.0, "optB88-vdW": 0.0, "RPBE": 0.0}, {"member": "AlH3(N(CH3)3)", "note": "As the precursor lands, a ligand already lets go of much of its hold on the metal, so its binding includes that, and its first barriers aren't those of the whole molecule. Whether a search finds such a form is partly chance, and can make similar precursors' binding differ by over 2 eV. The precursor's carbon has no sink in the model's main runs, so any that stays shuts the face, and limits the growth by assumption. A lack of deposition by the precursor alone, or a window's upper end, is therefore no sign that it's stable. In the other limit, if its carbon can also become graphite with no barrier, which may be too easy, the precursor alone still stops up to 650 °C in rev-vdW-DF2. Other residues, or fragments that don't reach bare C, can still shut the face, so that is no sign of stability either. No calculated solid limits how fast AlH3 can leave, so that volatility is assumed. Near or below the simulated amounts of F* and O*, DFT's layers rebuild the face or react, so their saturation is unsure, and a real face may go on reacting.", "rev-vdW-DF2": 0.0, "r²SCAN+rVV10": 0.0, "optB88-vdW": 0.0, "RPBE": 0.0}, {"member": "AlI3 and then H2", "note": "As the precursor lands, a ligand already lets go of much of its hold on the metal, so its binding includes that, and its first barriers aren't those of the whole molecule. Whether a search finds such a form is partly chance, and can make similar precursors' binding differ by over 2 eV. The precursor's carbon has no sink in the model's main runs, so any that stays shuts the face, and limits the growth by assumption. A lack of deposition by the precursor alone, or a window's upper end, is therefore no sign that it's stable. In the other limit, if its carbon can also become graphite with no barrier, which may be too easy, the precursor alone still stops up to 650 °C in rev-vdW-DF2. Other residues, or fragments that don't reach bare C, can still shut the face, so that is no sign of stability either. Up to 400 °C the film is etched as CuI in only some functionals (325 to 400 °C in RPBE), so that may be their error. At 325 °C that gas's vapour pressure is about 1e-6 Pa in rev-vdW-DF2, 1e-10 Pa in r²SCAN+rVV10, 1e-7 Pa in optB88-vdW and 1e1 Pa in RPBE. Near or below the simulated amounts of F* and O*, DFT's layers rebuild the face or react, so their saturation is unsure, and a real face may go on reacting.", "rev-vdW-DF2": 0.0, "r²SCAN+rVV10": 0.0, "optB88-vdW": 0.0, "RPBE": 0.0}], "agreement": {"margin": 25.0, "all methods but RPBE": {"on_each_member's_sign": {"agree": 0, "disagree": 0, "too_close_to_tell": 10}, "on_each_pair's_order": {"agree": 0, "disagree": 0, "too_close_to_tell": 45}}, "all methods": {"on_each_member's_sign": {"agree": 0, "disagree": 0, "too_close_to_tell": 10}, "on_each_pair's_order": {"agree": 0, "disagree": 0, "too_close_to_tell": 45}}, "r²SCAN+rVV10 against rev-vdW-DF2": {"on_each_member's_sign": {"agree": 0, "disagree": 0, "too_close_to_tell": 10}, "on_each_pair's_order": {"agree": 0, "disagree": 0, "too_close_to_tell": 45}, "mean_difference": 0.0, "mean_absolute_difference_as_percent_of_the_mean_size": null, "mean_absolute_difference_in_changes_between_members_as_percent_of_their_mean_size": null}, "optB88-vdW against rev-vdW-DF2": {"on_each_member's_sign": {"agree": 0, "disagree": 0, "too_close_to_tell": 10}, "on_each_pair's_order": {"agree": 0, "disagree": 0, "too_close_to_tell": 45}, "mean_difference": 0.0, "mean_absolute_difference_as_percent_of_the_mean_size": null, "mean_absolute_difference_in_changes_between_members_as_percent_of_their_mean_size": null}, "RPBE against rev-vdW-DF2": {"on_each_member's_sign": {"agree": 0, "disagree": 0, "too_close_to_tell": 10}, "on_each_pair's_order": {"agree": 0, "disagree": 0, "too_close_to_tell": 45}, "mean_difference": 0.0, "mean_absolute_difference_as_percent_of_the_mean_size": null, "mean_absolute_difference_in_changes_between_members_as_percent_of_their_mean_size": null}}}]}